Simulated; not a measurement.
{"material": "I4/mcm Hf₂Si(001) on F-43m AlP(110)", "family": "metals on semiconductors and insulators", "design": {"substrate": "AlP", "film": "Hf2Si", "fit": 1}, "method": "One abrupt interface between two stoichiometric slabs in vacuum, at 0 K, with the film strained to the substrate. Each crystal was relaxed beforehand in r²SCAN+rVV10 in VASP. The learned potential PET-MAD ranked its faces and endings, and with D3 chose the arrangement, and but for a ferromagnet set the film's thinning and inner displacements and each slab's far face, which DFT holds as they are. r²SCAN+rVV10 in our DFT code (PAW, 480 eV, dipole correction) relaxed up to 6 Å on each side of the interface, and the same atoms of each slab alone, for up to three pairs of endings. The values are those of the pair with the highest work of separation less what its two cuts cost in the potential. Band edges are those of the unstrained bulk crystals in HSE06, plus any spin–orbit shift from r²SCAN in VASP, lined up by the atoms' potentials in each slab's middle, and followed to the interface along any field there.", "check_against_measurements": {"summary": "The barriers were compared with published measurements on 249 pairs, whatever face was measured and with a pair's two barriers related by its measured gap, and were 0.45 eV off for electrons and 0.53 for holes (root mean square), with the largest misses on wide gaps. Their differences between two substrates under one metal beat predicting none, though for electrons only narrowly without the gaps of over 5 eV, but those between two metals on one substrate didn't: they were 0.44 eV off against 0.38, though 70% of those measured at 0.2 eV or more had the right sign. The works were compared with those of 62 pairs, mostly from liquid drops on ceramics or glass and then raised by 28% (the median by which the solid metals' calculated surface energies exceed their liquids' measured surface tensions), and were 0.76 J/m² too high on average, most of all on nitrides, SiC and diamond, and their differences were worse than predicting none (1.04 against 0.54 J/m²). The dipole is unchecked. Where two metals' barriers were calculated to differ by 0.65 eV or more, the measured difference was typically a third of that, so a ranking of metals is the calculation's, and may not hold in real contacts. The 25 electron barriers that were calculated at 0.6 eV or less, with 1.5 eV or more for holes, were 0.5 eV too low on average. About a fifth of the library was added after this comparison: most of its magnets, ordered alloys and semimetals, every crystal of over 24 atoms, and those with Pr, Nd or a noble gas. Eleven electron barriers with those metals, seven of them Cr's, were then 0.77 eV off, or 0.43 without Cr on BN, which was 2.2 eV too low. Three more were stopped unfinished.", "properties": {"electron barrier": {"bar": "missed, with an error in a change of substrate of 0.63 eV, against a bar of 0.40 and 1.31 for predicting no change", "least_change_taken_as_resolved": "0.65 eV"}, "hole barrier": {"bar": "missed, with an error in a change of substrate of 0.80 eV, against a bar of 0.40 and 1.71 for predicting no change", "least_change_taken_as_resolved": "0.8 eV"}}, "failed": {"a barrier's change between two metals on one substrate": "an error of 0.44 eV, against a bar of 0.40 and 0.38 for predicting no change", "work of separation": "an error in a change of 1.04 J/m², against a bar of 0.45 and 0.54 for predicting no change"}}, "known_limit": "Against measurements of liquid metals on crystals with a gap, this method's works of separation did worse than predicting no change. They are those of ideal, clean faces, and can be many times the measured ones, above all on diamond, SiC and nitrides. Where a line on other endings gives only their values, their warnings weren't printed. Such an ending may have a field, charge in its bands, next to no gap or rearranged atoms, as about half of those in a test of junctions did. Our DFT code often warns that a k-mesh, which is shifted off Γ, lacks the crystal's symmetry. For 107 bulk crystals with that warning, the HSE06 gaps were within 0.1 eV of VASP's. Its effect on the slabs is untested.", "warnings": ["Nothing tests whether the two crystals would react, or whether this interface could be grown. Other faces, endings or oxygen contents can give very different values."], "caution": "Some of these results are doubtful; see the notes after them.", "substrate": {"formula": "AlP", "space_group": "F-43m", "lattice_lengths_A": [5.464, 5.464, 5.464], "face": "(110)", "cells_in_the_ending": 1, "outer_planes_before_relaxing": "AlP, AlP at 1.9 Å", "hse06_gap_eV": 2.27, "spin_orbit_coupling_included": false, "bare_ionisation_energy_eV": 6.29, "bare_electron_affinity_eV": 4.03}, "film": {"formula": "Hf2Si", "space_group": "I4/mcm", "lattice_lengths_A": [6.538, 6.538, 5.157], "face": "(001)", "cells_in_the_ending": 1, "outer_planes_before_relaxing": "Hf₄, Si₂ at 1.3 Å, Hf₄ at 2.6 Å", "bare_work_function_eV": 4.38}, "fit": "3 cells of Hf₂Si(001) on 6 of AlP(110), with [100] along [1-1-2], in 126.6 Å² and 210 atoms; the film is strained by +2.4% and −3.5% in the plane and +0.7% along its normal", "values": {"electron_barrier_eV": 0.87, "hole_barrier_eV": 1.4, "work_of_separation_J_per_m2": 2.71, "shortest_distance_across_A": 2.52, "interface_dipole_eV": -0.52}, "standard_errors": {}, "definitions": {"electron_barrier_eV": "The substrate's conduction edge less the Fermi level.", "hole_barrier_eV": "The Fermi level less the substrate's valence edge.", "work_of_separation_J_per_m2": "The energy to part the interface into two relaxed slabs, with the film still strained.", "shortest_distance_across_A": "The shortest distance between an atom of the substrate and one of the film.", "interface_dipole_eV": "How far joining raises the film's levels against the substrate's, from where a common vacuum level puts them."}, "search": ["the learned potential PET-MAD, with D3's dispersion, relaxed 32 placings of 3 pairs of endings, and has a work of separation of 2.70 J/m² for this one", "AlP ends, before relaxing and in one cell of its face, in AlP, AlP at 1.9 Å", "Hf₂Si ends, before relaxing and in one cell of its face, in Hf₄, Si₂ at 1.3 Å, Hf₄ at 2.6 Å"], "other_endings": ["in the same DFT with Hf₂Si ending in Si, Hf₄ at 1.3 Å, Si₂ at 2.6 Å, which ranks 0.54 J/m² behind: electron barrier 0.59 eV, hole barrier 1.68 eV, dipole −0.16 eV and work of separation 2.15 J/m²", "in the same DFT with Hf₂Si ending in Si₂, Hf₄ at 1.3 Å, Si₂ at 2.6 Å, which ranks 1.23 J/m² behind: electron barrier 0.51 eV, hole barrier 1.76 eV, dipole +0.31 eV and work of separation 1.49 J/m²"], "bonding": "shortest distance across 2.52 Å (Hf–P, the film's atom first); contacts within 1.17 times their covalent radii and 0.7 Å of both atoms' shortest: Hf–P 14.2 per nm² at 2.52–2.94 Å, Si–P 0.8 per nm² at 2.52 Å, Hf–Al 15.8 per nm² at 2.74–3.32 Å", "structure": {"cell_A": [[3.863, 5.464, 0.0], [-15.453, 10.927, 0.0], [0.0, 0.0, 44.8]], "symbols": "Al P Al P Al P Al P Al P Al P Al P Al P Al P Al P Al P Al P Al P Al P Al P Al P Al P Al P Al P Al P Al P Al P Al P Al P Al P Al P Al P Al P Al P Al P Al P Al P Al P Al P Al P Al P Al P Al P Al P Al P Al P Al P Al P Al P Al P Al P Al P Al P Al P Al P Al P Al P Al P Al P Al P Al P Al P Al P Al P Al P Si Si Hf Hf Hf Hf Si Si Hf Hf Hf Hf Si Si Hf Hf Hf Hf Si Si Hf Hf Hf Hf Si Si Hf Hf Hf Hf Si Si Hf Hf Hf Hf Si Si Hf Hf Hf Hf Si Si Hf Hf Hf Hf Si Si Hf Hf Hf Hf Si Si Hf Hf Hf Hf Si Si Hf Hf Hf Hf Si Si Hf Hf Hf Hf Si Si Hf Hf Hf Hf Si Si Hf Hf Hf Hf Si Si Hf Hf Hf Hf", "substrate_atoms": 120, "positions_from_the_learned_potential_A": [[-9.66, 13.25, 7.48], [-11.6, 12.15, 6.87], [-11.59, 10.93, 8.9], [-9.66, 15.03, 8.99], [-9.66, 13.64, 10.93], [-11.59, 12.27, 10.89], [-11.59, 10.93, 12.84], [-9.66, 15.02, 12.84], [-9.66, 13.66, 14.77], [-11.59, 12.29, 14.77], [-11.59, 10.93, 16.7], [-13.52, 9.56, 16.7], [-9.66, 13.66, 18.63], [-11.59, 12.29, 18.63], [-11.58, 10.92, 20.51], [-13.52, 9.6, 20.62], [-9.62, 13.69, 22.58], [-11.6, 12.48, 22.27], [-11.82, 11.12, 24.09], [-9.51, 13.83, 25.12], [-5.8, 7.79, 7.48], [-7.73, 6.69, 6.87], [-7.73, 5.47, 8.9], [-5.8, 9.56, 8.99], [-5.79, 8.18, 10.93], [-7.73, 6.81, 10.89], [-3.86, 10.93, 12.84], [-5.8, 9.56, 12.84], [-5.8, 8.2, 14.77], [-7.73, 6.83, 14.77], [-3.86, 10.93, 16.7], [-5.8, 9.56, 16.7], [-5.8, 8.2, 18.63], [-7.73, 6.83, 18.63], [-3.95, 10.85, 20.54], [-5.86, 9.45, 20.61], [-5.92, 7.93, 22.46], [-7.86, 6.55, 22.59], [-4.2, 10.5, 24.6], [-6.26, 9.02, 24.54], [-9.66, 7.79, 7.48], [-7.73, 12.15, 6.87], [-7.73, 10.93, 8.9], [-9.66, 9.56, 8.99], [-9.66, 8.18, 10.93], [-7.73, 12.27, 10.89], [-7.73, 10.93, 12.84], [-9.66, 9.56, 12.84], [-9.66, 8.2, 14.77], [-7.73, 12.29, 14.77], [-7.73, 10.93, 16.7], [-9.66, 9.56, 16.7], [-9.66, 8.2, 18.63], [-7.73, 12.29, 18.63], [-7.75, 10.86, 20.49], [-9.67, 9.52, 20.57], [-9.68, 8.1, 22.47], [-7.76, 12.24, 22.37], [-7.97, 10.87, 24.24], [-10.0, 9.56, 24.32], [-1.94, 7.79, 7.48], [-3.87, 6.69, 6.87], [-3.86, 5.47, 8.9], [-1.93, 9.56, 8.99], [-1.93, 8.18, 10.93], [-3.86, 6.81, 10.89], [-3.86, 5.46, 12.84], [-5.8, 4.1, 12.84], [-1.93, 8.2, 14.77], [-3.86, 6.83, 14.77], [-3.86, 5.46, 16.7], [-5.8, 4.1, 16.7], [-1.93, 8.2, 18.63], [-3.86, 6.83, 18.63], [-3.89, 5.34, 20.47], [-2.0, 9.5, 20.58], [-2.05, 8.01, 22.42], [-3.95, 6.6, 22.39], [-3.73, 5.69, 24.6], [-2.73, 8.5, 24.63], [-13.53, 13.25, 7.48], [-0.0, 1.22, 6.87], [-0.0, 0.0, 8.9], [1.93, 4.1, 8.99], [-13.52, 13.64, 10.93], [0.0, 1.34, 10.89], [0.0, 0.0, 12.84], [1.93, 4.1, 12.84], [1.93, 2.73, 14.77], [0.0, 1.37, 14.77], [0.0, 0.0, 16.7], [1.93, 4.1, 16.7], [1.93, 2.73, 18.63], [-0.0, 1.37, 18.63], [0.04, 0.12, 20.64], [1.97, 4.21, 20.54], [1.97, 2.93, 22.49], [0.1, 1.48, 22.67], [-14.5, 10.59, 24.2], [2.23, 4.33, 24.49], [-1.94, 2.33, 7.48], [-0.0, 6.69, 6.87], [-0.0, 5.47, 8.9], [-1.93, 4.1, 8.99], [-1.93, 2.72, 10.93], [0.0, 6.81, 10.89], [-0.0, 5.46, 12.84], [-1.93, 4.1, 12.84], [-1.93, 2.73, 14.77], [0.0, 6.83, 14.77], [-0.0, 5.46, 16.7], [-1.93, 4.1, 16.7], [-1.93, 2.73, 18.63], [0.0, 6.83, 18.63], [0.07, 5.57, 20.58], [-1.84, 4.16, 20.56], [-1.77, 3.02, 22.63], [0.14, 7.08, 22.43], [0.74, 6.34, 24.58], [-1.42, 4.73, 24.52], [0.87, 6.52, 37.93], [-3.64, 5.61, 37.93], [-2.55, 3.45, 36.78], [0.44, 4.13, 36.78], [-0.59, 0.77, 36.78], [-1.53, 6.82, 36.78], [-3.63, 5.61, 35.46], [0.87, 6.52, 35.46], [2.04, 4.39, 34.18], [-4.16, 3.2, 34.18], [-1.23, 5.22, 34.18], [-0.89, 2.36, 34.18], [0.87, 6.52, 32.86], [-3.63, 5.62, 32.86], [-2.46, 3.48, 31.57], [0.35, 4.11, 31.56], [-0.58, 0.67, 31.57], [-1.53, 6.92, 31.56], [-3.61, 5.61, 30.26], [0.86, 6.51, 30.25], [2.01, 4.36, 28.96], [-4.15, 3.19, 28.95], [-1.23, 5.2, 28.96], [-0.93, 2.33, 28.93], [0.82, 6.43, 27.63], [-3.57, 5.64, 27.66], [-2.63, 3.37, 26.35], [0.35, 4.01, 26.4], [-0.67, 0.71, 26.38], [-1.53, 6.88, 26.37], [-9.43, 13.81, 37.93], [-13.94, 12.9, 37.93], [-12.86, 10.74, 36.78], [-9.87, 11.42, 36.78], [-10.9, 8.05, 36.78], [-11.83, 14.1, 36.78], [-13.94, 12.9, 35.46], [-9.43, 13.81, 35.46], [-8.26, 11.67, 34.18], [-14.46, 10.49, 34.18], [-11.53, 12.51, 34.18], [-11.19, 9.65, 34.18], [-9.43, 13.81, 32.86], [-13.93, 12.9, 32.86], [-12.77, 10.76, 31.57], [-9.95, 11.39, 31.56], [-10.89, 7.96, 31.57], [-11.83, 14.2, 31.56], [-13.96, 12.89, 30.26], [-9.43, 13.8, 30.28], [-8.24, 11.69, 28.99], [-14.51, 10.46, 29.0], [-11.55, 12.49, 28.99], [-11.19, 9.63, 28.96], [-9.45, 13.77, 27.75], [-13.98, 12.88, 27.68], [-12.94, 10.72, 26.52], [-9.91, 11.38, 26.38], [-10.96, 8.03, 26.32], [-11.84, 14.07, 26.38], [-4.28, 10.17, 37.93], [-8.79, 9.26, 37.93], [-7.7, 7.09, 36.78], [-4.71, 7.78, 36.78], [-5.74, 4.41, 36.78], [-6.68, 10.46, 36.78], [-8.79, 9.26, 35.46], [-4.28, 10.17, 35.46], [-3.11, 8.03, 34.18], [-9.31, 6.84, 34.18], [-6.38, 8.86, 34.18], [-6.04, 6.0, 34.18], [-4.28, 10.17, 32.86], [-8.78, 9.26, 32.86], [-7.62, 7.12, 31.57], [-4.8, 7.75, 31.56], [-5.73, 4.32, 31.57], [-6.68, 10.56, 31.56], [-8.78, 9.27, 30.25], [-4.25, 10.19, 30.27], [-3.08, 8.04, 28.99], [-9.29, 6.87, 28.96], [-6.35, 8.89, 28.98], [-6.0, 6.06, 28.99], [-4.19, 10.21, 27.7], [-8.76, 9.3, 27.68], [-7.62, 7.23, 26.38], [-4.69, 7.82, 26.43], [-5.7, 4.55, 26.42], [-6.54, 10.61, 26.58]], "relaxed_positions_A": [[-9.66, 13.25, 7.48], [-11.6, 12.15, 6.87], [-11.59, 10.93, 8.9], [-9.66, 15.03, 8.99], [-9.66, 13.64, 10.93], [-11.59, 12.27, 10.89], [-11.59, 10.93, 12.84], [-9.66, 15.02, 12.84], [-9.66, 13.66, 14.77], [-11.59, 12.29, 14.77], [-11.59, 10.93, 16.7], [-13.52, 9.56, 16.7], [-9.66, 13.66, 18.63], [-11.59, 12.29, 18.63], [-11.58, 10.94, 20.54], [-13.52, 9.61, 20.57], [-9.63, 13.8, 22.59], [-11.57, 12.49, 22.32], [-11.79, 11.04, 24.1], [-9.54, 13.79, 25.26], [-5.8, 7.79, 7.48], [-7.73, 6.69, 6.87], [-7.73, 5.47, 8.9], [-5.8, 9.56, 8.99], [-5.79, 8.18, 10.93], [-7.73, 6.81, 10.89], [-3.86, 10.93, 12.84], [-5.8, 9.56, 12.84], [-5.8, 8.2, 14.77], [-7.73, 6.83, 14.77], [-3.86, 10.93, 16.7], [-5.8, 9.56, 16.7], [-5.8, 8.2, 18.63], [-7.73, 6.83, 18.63], [-3.94, 10.84, 20.54], [-5.86, 9.45, 20.62], [-5.92, 7.91, 22.48], [-7.86, 6.54, 22.59], [-4.19, 10.53, 24.61], [-6.23, 9.04, 24.56], [-9.66, 7.79, 7.48], [-7.73, 12.15, 6.87], [-7.73, 10.93, 8.9], [-9.66, 9.56, 8.99], [-9.66, 8.18, 10.93], [-7.73, 12.27, 10.89], [-7.73, 10.93, 12.84], [-9.66, 9.56, 12.84], [-9.66, 8.2, 14.77], [-7.73, 12.29, 14.77], [-7.73, 10.93, 16.7], [-9.66, 9.56, 16.7], [-9.66, 8.2, 18.63], [-7.73, 12.29, 18.63], [-7.75, 10.88, 20.52], [-9.67, 9.53, 20.58], [-9.66, 8.11, 22.49], [-7.78, 12.31, 22.38], [-7.9, 10.97, 24.28], [-9.92, 9.58, 24.34], [-1.94, 7.79, 7.48], [-3.87, 6.69, 6.87], [-3.86, 5.47, 8.9], [-1.93, 9.56, 8.99], [-1.93, 8.18, 10.93], [-3.86, 6.81, 10.89], [-3.86, 5.46, 12.84], [-5.8, 4.1, 12.84], [-1.93, 8.2, 14.77], [-3.86, 6.83, 14.77], [-3.86, 5.46, 16.7], [-5.8, 4.1, 16.7], [-1.93, 8.2, 18.63], [-3.86, 6.83, 18.63], [-3.89, 5.33, 20.48], [-2.0, 9.49, 20.59], [-2.05, 8.0, 22.44], [-3.95, 6.58, 22.41], [-3.74, 5.61, 24.6], [-2.77, 8.46, 24.66], [-13.53, 13.25, 7.48], [-0.0, 1.22, 6.87], [-0.0, 0.0, 8.9], [1.93, 4.1, 8.99], [-13.52, 13.64, 10.93], [0.0, 1.34, 10.89], [0.0, 0.0, 12.84], [1.93, 4.1, 12.84], [1.93, 2.73, 14.77], [0.0, 1.37, 14.77], [0.0, 0.0, 16.7], [1.93, 4.1, 16.7], [1.93, 2.73, 18.63], [0.0, 1.37, 18.63], [0.05, 0.12, 20.64], [1.97, 4.2, 20.55], [1.97, 2.9, 22.51], [0.1, 1.46, 22.67], [-14.47, 10.55, 24.19], [2.18, 4.31, 24.52], [-1.94, 2.33, 7.48], [-0.0, 6.69, 6.87], [-0.0, 5.47, 8.9], [-1.93, 4.1, 8.99], [-1.93, 2.72, 10.93], [0.0, 6.81, 10.89], [0.0, 5.46, 12.84], [-1.93, 4.1, 12.84], [-1.93, 2.73, 14.77], [0.0, 6.83, 14.77], [0.0, 5.46, 16.7], [-1.93, 4.1, 16.7], [-1.93, 2.73, 18.63], [0.0, 6.83, 18.63], [0.07, 5.57, 20.6], [-1.83, 4.16, 20.56], [-1.74, 3.03, 22.64], [0.16, 7.11, 22.44], [0.78, 6.33, 24.56], [-1.43, 4.73, 24.52], [0.86, 6.51, 37.98], [-3.64, 5.6, 37.98], [-2.56, 3.43, 36.83], [0.43, 4.12, 36.83], [-0.6, 0.75, 36.83], [-1.54, 6.8, 36.83], [-3.64, 5.6, 35.52], [0.86, 6.51, 35.52], [2.04, 4.37, 34.23], [-4.17, 3.18, 34.23], [-1.23, 5.21, 34.23], [-0.9, 2.35, 34.23], [0.87, 6.51, 32.91], [-3.64, 5.6, 32.92], [-2.47, 3.46, 31.62], [0.34, 4.09, 31.62], [-0.59, 0.66, 31.62], [-1.54, 6.9, 31.62], [-3.62, 5.6, 30.32], [0.86, 6.49, 30.32], [1.99, 4.35, 28.99], [-4.15, 3.18, 28.98], [-1.24, 5.19, 28.99], [-0.93, 2.32, 28.98], [0.82, 6.43, 27.69], [-3.58, 5.64, 27.69], [-2.6, 3.38, 26.41], [0.31, 4.01, 26.45], [-0.67, 0.67, 26.41], [-1.52, 6.9, 26.41], [-9.44, 13.79, 37.98], [-13.95, 12.88, 37.98], [-12.86, 10.72, 36.83], [-9.87, 11.4, 36.83], [-10.9, 8.04, 36.83], [-11.84, 14.09, 36.83], [-13.94, 12.88, 35.52], [-9.44, 13.79, 35.52], [-8.27, 11.65, 34.23], [-14.47, 10.47, 34.23], [-11.54, 12.49, 34.23], [-11.2, 9.63, 34.23], [-9.44, 13.79, 32.91], [-13.94, 12.88, 32.92], [-12.77, 10.74, 31.62], [-9.96, 11.38, 31.62], [-10.89, 7.94, 31.62], [-11.84, 14.18, 31.62], [-13.97, 12.87, 30.32], [-9.44, 13.79, 30.34], [-8.26, 11.67, 29.03], [-14.51, 10.44, 29.01], [-11.57, 12.47, 29.02], [-11.2, 9.61, 28.99], [-9.46, 13.73, 27.78], [-13.99, 12.86, 27.7], [-12.91, 10.7, 26.58], [-9.95, 11.34, 26.43], [-10.97, 7.97, 26.36], [-11.85, 14.09, 26.45], [-4.29, 10.15, 37.98], [-8.79, 9.24, 37.98], [-7.71, 7.08, 36.83], [-4.72, 7.76, 36.83], [-5.75, 4.39, 36.83], [-6.69, 10.44, 36.83], [-8.79, 9.24, 35.52], [-4.29, 10.15, 35.52], [-3.11, 8.01, 34.23], [-9.32, 6.83, 34.23], [-6.39, 8.85, 34.23], [-6.05, 5.99, 34.23], [-4.28, 10.15, 32.91], [-8.79, 9.24, 32.92], [-7.62, 7.1, 31.62], [-4.81, 7.73, 31.62], [-5.74, 4.3, 31.62], [-6.69, 10.54, 31.62], [-8.79, 9.24, 30.31], [-4.26, 10.17, 30.33], [-3.09, 8.03, 29.01], [-9.3, 6.85, 28.99], [-6.36, 8.88, 29.02], [-5.99, 6.04, 29.02], [-4.19, 10.22, 27.76], [-8.77, 9.27, 27.73], [-7.57, 7.24, 26.45], [-4.71, 7.83, 26.46], [-5.72, 4.48, 26.47], [-6.55, 10.57, 26.63]], "largest_force_eV_per_A": 0.029}, "notes_on_the_results": {"warnings": ["The interface has rearranged, moving an atom of P in AlP by 1.5 Å. The work includes that, and another search could end elsewhere."]}, "run_times": ["structure search with the learned potential PET-MAD and D3 (210 atoms): 341 s on 16 vCPUs (Intel Xeon).", "r²SCAN+rVV10 potentials and edges of a bulk crystal in our DFT code (2 atoms): 12 s on 16 vCPUs (AMD EPYC).", "HSE06 band edges of a bulk crystal in our DFT code (2 atoms): 4 s on 16 vCPUs (AMD EPYC).", "r²SCAN+rVV10 relaxation of a slab in our DFT code, 7 runs (90 to 210 atoms): 84 to 1,193 s each on 16 vCPUs (AMD EPYC, Intel Xeon).", "r²SCAN+rVV10 single point of a slab in our DFT code, 3 runs (210 atoms): 273 to 477 s each on 60 vCPUs (AMD EPYC).", "r²SCAN+rVV10 single point of a slab in our DFT code, 4 runs (90 to 120 atoms): 57 to 272 s each on 16 vCPUs (AMD EPYC)."]}